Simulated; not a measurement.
{"material": "C2/m CuNbO₃(110) on P-4m2 HgCdTe₂(001) [zincblende (100)]", "family": "junctions of semiconductors and insulators", "design": {"substrate": "HgCdTe2", "film": "CuNbO3", "fit": 1}, "method": "One abrupt interface between two stoichiometric slabs in vacuum, at 0 K, with the film strained to the substrate. Indices are on the axes of each space group's standard setting. Each crystal was relaxed beforehand in r²SCAN+rVV10 in VASP. The learned potential PET-MAD ranked its faces and endings, and with D3 chose the arrangement, and but for magnetic metals and some other magnets set the film's thinning and inner displacements and each slab's far face, which DFT holds as they are. r²SCAN+rVV10 in our DFT code (PAW, 480 eV, dipole correction) relaxed up to 6 Å on each side of the interface, and the same atoms of each slab alone, for up to three pairs of endings. The values are those of the pair with the highest work of separation less the cost of its two cuts, which is the potential's less what the bare slabs gain in DFT. Band edges are those of the unstrained bulk crystals in HSE06, plus any spin–orbit shift from r²SCAN in VASP, lined up by the atoms' potentials in each slab's middle, and followed to the interface along any field there.", "check_against_measurements": {"summary": "The valence offsets were compared with published measurements on 103 pairs, whatever face was measured, and the conduction offsets on 40, many of them derived from measured gaps. They were 0.91 and 0.93 eV off (root mean square). Half of the valence offsets were within 0.38 eV, but 19 missed by over 1 eV, and the worst by 3.9 eV. Sorted afterwards, those with a face that is said to be made neutral by a partly filled plane, or with a warning of a field, did no better than predicting no change, and those with a gap of over 6 eV were about 1.2 eV off. The work and the dipole are unchecked. About a fifth of the library was added after this comparison: most of its magnets, ordered alloys and semimetals, every crystal of over 24 atoms, and those with Pr, Nd or a noble gas.", "properties": {"valence offset": {"bar": "missed, with a mean error in a change of 0.92 eV, against a bar of 0.35 and 1.76 for predicting no change", "least_change_taken_as_resolved": "0.95 eV"}, "conduction offset": {"bar": "missed, with a mean error in a change of 0.70 eV, against a bar of 0.35 and 1.42 for predicting no change", "least_change_taken_as_resolved": "0.95 eV"}}}, "warnings": ["Spin–orbit coupling may close or invert HgCdTe₂'s gap, which these edges don't allow for, so they may be out by a few tenths of an eV.", "Under this face, HgCdTe₂'s ordered cell has planes with unlike shares of Hg and Cd, where a random alloy's are alike. So its bare levels and the values belong to this ordering and ending, and needn't be the alloy's.", "HgCdTe₂ is a small ordered cell, which stands for a crystal whose mixed atoms are usually disordered. Its gap and band edges may differ from a random one's by a few tenths of an eV.", "Nothing tests how far the two crystals would react in time, or whether this interface could be grown. Other faces, endings or oxygen contents can give very different values."], "caution": "Some of these results are doubtful; see the notes after them.", "substrate": {"formula": "HgCdTe2", "space_group": "P-4m2", "lattice_lengths_A": [4.609, 4.609, 6.555], "face": "(001)", "cells_in_the_ending": 2, "outer_planes_before_relaxing": "Hg, Te₂ at 1.6 Å", "on_the_relaxed_bare_face": "each element's outermost atom lies at a depth of 0.0 Å for Hg, 0.1 Å for Te and 1.8 Å for Cd", "hse06_gap_eV": 0.43, "r2scan_rvv10_gap_without_spin_orbit_coupling_eV": 0.29, "spin_orbit_coupling_included": true, "bare_ionisation_energy_eV": 5.08, "bare_electron_affinity_eV": 4.64}, "film": {"formula": "CuNbO3", "space_group": "C2/m", "lattice_lengths_A": [9.458, 8.445, 6.685], "face": "(110)", "cells_in_the_ending": 1, "outer_planes_before_relaxing": "O, O at 0.9 Å, CuNbO at 1.4 Å, NbO at 1.7 Å", "on_the_relaxed_bare_face": "each element's outermost atom lies at a depth of 0.0 Å for O, 1.5 Å for Nb and 1.6 Å for Cu", "note": "The lattice lengths are the unstrained crystal's, and the bare levels the strained film's.", "hse06_gap_eV": 2.24, "r2scan_rvv10_gap_without_spin_orbit_coupling_eV": 1.28, "spin_orbit_coupling_included": true, "bare_ionisation_energy_eV": 7.11, "bare_electron_affinity_eV": 4.87}, "fit": "1 cell of CuNbO₃(110) on 2 of HgCdTe₂(001), with [001] along [110], in 42.5 Å² and 112 atoms; the film is strained by +3.1% and −2.8% in the plane and +0.1% along its normal", "values": {"valence_offset_eV": -1.39, "conduction_offset_eV": 0.42, "work_of_separation_J_per_m2": 0.53, "shortest_distance_across_A": 2.59, "interface_dipole_eV": 0.64, "alignment": "straddling (type I), with the lower conduction edge in HgCdTe₂ and the higher valence edge in HgCdTe₂"}, "standard_errors": {}, "definitions": {"valence_offset_eV": "The film's valence edge less the substrate's.", "conduction_offset_eV": "The film's conduction edge less the substrate's.", "work_of_separation_J_per_m2": "The energy to part the interface into two relaxed slabs, with the film still strained.", "shortest_distance_across_A": "The shortest distance between an atom of the substrate and one of the film.", "interface_dipole_eV": "How far joining raises the film's levels against the substrate's, from where a common vacuum level puts them."}, "search": ["the learned potential PET-MAD, with D3's dispersion, relaxed 32 placings of 2 pairs of endings, and has a work of separation of 0.51 J/m² for this one", "HgCdTe₂(001) is made neutral by a partly filled outer plane, and ends, before relaxing and in 2 cells of its face, in Hg, Te₂ at 1.6 Å", "CuNbO₃ ends, before relaxing and in one cell of its face, in O, O at 0.9 Å, CuNbO at 1.4 Å, NbO at 1.7 Å", "HgCdTe₂'s indices are on its ordered cell's axes, and its (001) is the (100) face of its parent zincblende"], "other_endings": ["in the same DFT with CuNbO₃ ending in O, CuO at 0.5 Å, CuNbO at 0.9 Å, NbO at 1.2 Å, which ranks 0.14 J/m² behind: valence offset −1.43 eV, conduction offset +0.38 eV, dipole +0.28 eV and work of separation 0.44 J/m², with a bare ionisation energy of 6.79 eV for CuNbO₃ and Cu–Te nearest across (its joined cell's furthest atom, of O, moved 1.37 Å; less sure, for states deep in a bare slab's gap, a rearranged joined cell and a rearranged bare slab)"], "bonding": "shortest distance across 2.59 Å (O–Hg, the film's atom first); contacts within 1.17 times their covalent radii and 0.7 Å of both atoms' shortest: Nb–Te 2.4 per nm² at 3.22 Å", "structure": {"cell_A": [[4.609, 4.609, 0.0], [-4.609, 4.609, 0.0], [0.0, 0.0, 64.0]], "symbols": "Hg Te Te Cd Cd Te Te Hg Hg Te Te Cd Cd Te Te Hg Hg Te Te Cd Cd Te Te Hg Hg Te Te Cd Cd Te Te Hg O O O Nb Cu O Nb Cu O O O O Cu Nb O Cu Nb O O O O O O Nb Cu O Nb Cu O O O O Cu Nb O Cu Nb O O O O O O Nb Cu O Nb Cu O O O O Cu Nb O Cu Nb O O O O O O Nb Cu O Nb Cu O O O O Cu Nb O Cu Nb O O O", "substrate_atoms": 32, "positions_from_the_learned_potential_A": [[0.0, 0.0, 7.33], [0.0, 6.58, 7.44], [-0.0, 2.63, 7.45], [-2.3, 6.91, 9.14], [2.3, 6.9, 9.14], [2.32, 4.6, 10.78], [-2.32, 4.6, 10.77], [0.0, 0.0, 12.42], [0.0, 4.61, 12.42], [-0.0, 6.91, 14.07], [0.0, 2.3, 14.07], [-2.3, 6.91, 15.7], [2.3, 6.91, 15.7], [2.3, 4.61, 17.33], [-2.3, 4.61, 17.33], [0.0, 0.0, 18.98], [0.0, 4.61, 18.98], [-0.0, 6.91, 20.62], [0.0, 2.3, 20.62], [-2.3, 6.91, 22.25], [2.3, 6.91, 22.25], [2.3, 4.61, 23.89], [-2.3, 4.61, 23.89], [0.0, 0.0, 25.53], [0.0, 4.61, 25.53], [-0.09, 6.9, 27.17], [0.03, 2.32, 27.15], [2.24, 2.35, 28.93], [2.28, 6.9, 28.69], [2.66, 4.71, 30.39], [-2.61, 4.51, 30.47], [0.04, 4.65, 30.64], [-1.18, 1.25, 56.67], [-0.65, 6.36, 55.82], [0.1, 3.57, 55.5], [-1.37, 4.89, 55.06], [0.93, 6.86, 55.11], [-3.21, 5.32, 55.36], [-0.37, 1.59, 55.2], [1.7, 4.16, 54.72], [-2.07, 2.83, 54.48], [3.39, 4.68, 54.11], [-1.16, 4.98, 53.2], [-0.19, 2.07, 52.93], [0.53, 5.38, 52.58], [-1.93, 3.07, 52.42], [-3.63, 3.89, 52.42], [1.36, 2.73, 52.28], [3.86, 4.66, 52.15], [2.14, 5.93, 51.89], [2.95, 3.2, 51.61], [-1.2, 3.71, 50.82], [-0.21, 0.81, 50.42], [0.16, 5.92, 49.64], [0.96, 3.11, 49.18], [-0.64, 4.41, 49.09], [1.72, 6.39, 48.9], [-2.45, 5.12, 48.79], [0.46, 1.25, 48.73], [2.53, 3.73, 48.45], [-1.32, 2.41, 48.26], [4.19, 4.27, 47.86], [-0.38, 4.46, 47.07], [0.53, 1.7, 46.67], [1.28, 4.99, 46.48], [-1.25, 2.87, 46.21], [-2.96, 3.59, 46.14], [2.09, 2.34, 46.03], [-0.16, 8.91, 45.84], [2.86, 5.61, 45.76], [-0.96, 7.41, 45.29], [-0.58, 3.3, 44.51], [-4.2, 5.01, 44.12], [0.79, 5.5, 43.34], [1.58, 2.7, 42.87], [-0.02, 4.0, 42.79], [2.34, 5.98, 42.6], [-1.83, 4.71, 42.49], [-3.53, 5.44, 42.43], [3.15, 3.32, 42.15], [-0.7, 2.0, 41.96], [0.2, 8.46, 41.56], [0.24, 4.04, 40.77], [1.15, 1.28, 40.37], [1.9, 4.58, 40.18], [-0.63, 2.45, 39.9], [-2.34, 3.18, 39.84], [-1.9, 6.54, 39.73], [0.46, 8.5, 39.54], [3.48, 5.2, 39.45], [-0.34, 7.0, 38.99], [0.04, 2.89, 38.21], [-3.58, 4.59, 37.82], [1.45, 5.11, 37.02], [2.27, 2.36, 36.67], [0.57, 3.65, 36.5], [3.04, 5.59, 36.34], [-1.18, 4.39, 36.2], [-2.88, 5.2, 36.2], [-0.76, 7.55, 35.95], [-0.0, 1.63, 35.71], [0.91, 8.02, 35.32], [0.98, 3.66, 34.5], [-2.74, 5.52, 34.1], [2.64, 4.19, 33.87], [0.14, 2.12, 33.5], [-1.62, 2.91, 33.42], [-1.19, 6.2, 33.43], [-3.44, 3.5, 33.44], [4.25, 4.81, 33.2], [0.37, 6.67, 32.65], [0.73, 2.47, 31.89]], "relaxed_positions_A": [[0.0, 0.0, 7.33], [0.0, 6.58, 7.44], [-0.0, 2.63, 7.45], [-2.3, 6.91, 9.14], [2.3, 6.9, 9.14], [2.32, 4.6, 10.78], [-2.32, 4.6, 10.77], [0.0, 0.0, 12.42], [0.0, 4.61, 12.42], [0.0, 6.91, 14.07], [0.0, 2.3, 14.07], [-2.3, 6.91, 15.7], [2.3, 6.91, 15.7], [2.3, 4.61, 17.33], [-2.3, 4.61, 17.33], [0.0, 0.0, 18.98], [0.0, 4.61, 18.98], [0.0, 6.91, 20.62], [0.0, 2.3, 20.62], [-2.3, 6.91, 22.25], [2.3, 6.91, 22.25], [2.3, 4.61, 23.89], [-2.3, 4.61, 23.89], [0.0, 0.0, 25.53], [0.0, 4.61, 25.53], [-0.07, 6.89, 27.17], [0.02, 2.32, 27.15], [2.25, 2.36, 28.89], [2.28, 6.9, 28.71], [2.67, 4.69, 30.4], [-2.62, 4.53, 30.5], [0.04, 4.64, 30.65], [-1.17, 1.25, 56.69], [-0.64, 6.36, 55.84], [0.11, 3.57, 55.53], [-1.36, 4.89, 55.08], [0.94, 6.86, 55.14], [-3.2, 5.32, 55.39], [-0.36, 1.59, 55.23], [1.71, 4.16, 54.75], [-2.06, 2.83, 54.5], [3.4, 4.68, 54.14], [-1.15, 4.98, 53.22], [-0.18, 2.07, 52.96], [0.54, 5.38, 52.61], [-1.92, 3.07, 52.44], [-3.62, 3.89, 52.45], [1.37, 2.73, 52.31], [3.87, 4.66, 52.18], [2.15, 5.93, 51.92], [2.96, 3.2, 51.64], [-1.19, 3.71, 50.84], [-0.2, 0.81, 50.45], [0.17, 5.92, 49.67], [0.97, 3.11, 49.2], [-0.63, 4.41, 49.12], [1.73, 6.39, 48.93], [-2.44, 5.12, 48.81], [0.47, 1.25, 48.75], [2.54, 3.73, 48.48], [-1.31, 2.41, 48.29], [4.2, 4.27, 47.89], [-0.37, 4.46, 47.1], [0.54, 1.7, 46.7], [1.29, 4.99, 46.5], [-1.24, 2.87, 46.23], [-2.95, 3.59, 46.17], [2.1, 2.34, 46.06], [-0.15, 8.91, 45.87], [2.86, 5.61, 45.78], [-0.95, 7.41, 45.31], [-0.57, 3.3, 44.54], [-4.19, 5.01, 44.14], [0.79, 5.5, 43.36], [1.59, 2.7, 42.9], [-0.01, 4.0, 42.81], [2.35, 5.98, 42.62], [-1.82, 4.71, 42.51], [-3.52, 5.44, 42.45], [3.16, 3.32, 42.17], [-0.69, 2.0, 41.98], [0.21, 8.46, 41.59], [0.25, 4.04, 40.8], [1.16, 1.28, 40.4], [1.91, 4.58, 40.2], [-0.62, 2.45, 39.93], [-2.33, 3.18, 39.86], [-1.89, 6.54, 39.75], [0.47, 8.5, 39.57], [3.49, 5.2, 39.48], [-0.33, 7.0, 39.01], [0.05, 2.89, 38.24], [-3.57, 4.59, 37.84], [1.46, 5.1, 37.04], [2.28, 2.36, 36.68], [0.57, 3.64, 36.51], [3.04, 5.6, 36.37], [-1.17, 4.4, 36.21], [-2.89, 5.19, 36.2], [-0.76, 7.57, 35.96], [-0.01, 1.64, 35.74], [0.91, 8.04, 35.35], [0.98, 3.67, 34.52], [-2.73, 5.54, 34.12], [2.65, 4.18, 33.93], [0.11, 2.14, 33.52], [-1.63, 2.94, 33.45], [-1.17, 6.21, 33.46], [-3.46, 3.52, 33.44], [4.24, 4.82, 33.23], [0.38, 6.68, 32.67], [0.73, 2.5, 31.93]], "largest_force_eV_per_A": 0.031}, "notes_on_the_results": {"warnings": ["HgCdTe₂'s bare levels, and so the dipole, are those of its partly filled plane, and may be far from a real surface's. So may the line-up, where the crystals hardly bond.", "The joined cell has rearranged, moving an atom of Hg in HgCdTe₂ by 1.4 Å, and another search could end elsewhere.", "Alone, the slab of HgCdTe₂ has rearranged, moving an atom of Hg by 1.5 Å, much as in the joined cell. Its bare levels are that slab's, and the work is measured against it."]}, "run_times": ["structure search with the learned potential PET-MAD and D3 (112 atoms): 408 s on 16 vCPUs (AMD EPYC).", "r²SCAN+rVV10 potentials and edges of a bulk crystal in our DFT code, 2 runs (4 to 20 atoms): 4 to 20 s each on 16 vCPUs (AMD EPYC, Intel Xeon).", "HSE06 band edges of a bulk crystal in our DFT code (4 atoms): 8 s on 16 vCPUs (AMD EPYC).", "HSE06 band edges of a bulk crystal in our DFT code (20 atoms): 8 s on 60 vCPUs (AMD EPYC).", "r²SCAN+rVV10 relaxation of a slab in our DFT code, 5 runs (32 to 112 atoms): 32 to 1,844 s each on 16 vCPUs (AMD EPYC, Intel Xeon).", "r²SCAN+rVV10 single point of a slab in our DFT code, 5 runs (32 to 112 atoms): 32 to 248 s each on 16 vCPUs (AMD EPYC, Intel Xeon)."]}